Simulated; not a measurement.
{"material": "R-3m RbLaSe₂(10-14) on P-4m2 InGaP₂(112) [zincblende (110)]", "family": "junctions of semiconductors and insulators", "design": {"substrate": "InGaP2", "film": "RbLaSe2", "fit": 1}, "method": "One abrupt interface between two stoichiometric slabs in vacuum, at 0 K, with the film strained to the substrate. Indices are on the axes of each space group's standard setting. Each crystal was relaxed beforehand in r²SCAN+rVV10 in VASP. The learned potential PET-MAD ranked its faces and endings, and with D3 chose the arrangement, and but for magnetic metals and some other magnets set the film's thinning and inner displacements and each slab's far face, which DFT holds as they are. r²SCAN+rVV10 in our DFT code (PAW, 480 eV, dipole correction) relaxed up to 6 Å on each side of the interface, and the same atoms of each slab alone, for up to three pairs of endings. The values are those of the pair with the highest work of separation less the cost of its two cuts, which is the potential's less what the bare slabs gain in DFT. Band edges are those of the unstrained bulk crystals in HSE06, plus any spin–orbit shift from r²SCAN in VASP, lined up by the atoms' potentials in each slab's middle, and followed to the interface along any field there.", "check_against_measurements": {"summary": "The valence offsets were compared with published measurements on 103 pairs, whatever face was measured, and the conduction offsets on 40, many of them derived from measured gaps. They were 0.91 and 0.93 eV off (root mean square). Half of the valence offsets were within 0.38 eV, but 19 missed by over 1 eV, and the worst by 3.9 eV. Sorted afterwards, those with a face that is said to be made neutral by a partly filled plane, or with a warning of a field, did no better than predicting no change, and those with a gap of over 6 eV were about 1.2 eV off. The work and the dipole are unchecked. About a fifth of the library was added after this comparison: most of its magnets, ordered alloys and semimetals, every crystal of over 24 atoms, and those with Pr, Nd or a noble gas.", "properties": {"valence offset": {"bar": "missed, with a mean error in a change of 0.92 eV, against a bar of 0.35 and 1.76 for predicting no change", "least_change_taken_as_resolved": "0.95 eV"}, "conduction offset": {"bar": "missed, with a mean error in a change of 0.70 eV, against a bar of 0.35 and 1.42 for predicting no change", "least_change_taken_as_resolved": "0.95 eV"}}}, "known_limit": "Our DFT code often warns that a k-mesh, which is shifted off Γ, lacks the crystal's symmetry. For 107 bulk crystals with that warning, the HSE06 gaps were within 0.1 eV of VASP's. Its effect on the slabs is untested.", "warnings": ["InGaP₂ is a small ordered cell, which stands for a crystal whose mixed atoms are usually disordered. Its gap and band edges may differ from a random one's by a few tenths of an eV.", "Nothing tests how far the two crystals would react in time, or whether this interface could be grown. Other faces, endings or oxygen contents can give very different values."], "substrate": {"formula": "InGaP2", "space_group": "P-4m2", "lattice_lengths_A": [3.985, 3.985, 5.709], "face": "(112)", "cells_in_the_ending": 1, "outer_planes_before_relaxing": "InGaP₂, InGaP₂ at 2.1 Å", "on_the_relaxed_bare_face": "each element's outermost atom lies at a depth of 0.0 Å for P, 0.7 Å for In and 0.8 Å for Ga", "hse06_gap_eV": 1.78, "r2scan_rvv10_gap_without_spin_orbit_coupling_eV": 1.39, "spin_orbit_coupling_included": true, "bare_ionisation_energy_eV": 5.57, "bare_electron_affinity_eV": 3.79}, "film": {"formula": "RbLaSe2", "space_group": "R-3m", "lattice_lengths_A": [4.443, 4.443, 23.658], "face": "(10-14)", "cells_in_the_ending": 1, "outer_planes_before_relaxing": "RbLaSe, Se at 0.4 Å", "on_the_relaxed_bare_face": "each element's outermost atom lies at a depth of 0.0 Å for Se, 0.0 Å for Rb and 0.3 Å for La", "note": "The lattice lengths are the unstrained crystal's, and the bare levels the strained film's.", "hse06_gap_eV": 2.87, "r2scan_rvv10_gap_without_spin_orbit_coupling_eV": 2.58, "spin_orbit_coupling_included": true, "bare_ionisation_energy_eV": 5.14, "bare_electron_affinity_eV": 2.27}, "fit": "3 cells of RbLaSe₂(10-14) on 3 of InGaP₂(112), with [20-2-1] along [20-1], in 135.6 Å² and 204 atoms; the film is strained by +4.4% and +3.6% in the plane and −1.4% along its normal", "values": {"valence_offset_eV": -0.99, "conduction_offset_eV": 0.1, "work_of_separation_J_per_m2": 0.43, "shortest_distance_across_A": 2.56, "interface_dipole_eV": -1.41, "alignment": "between types I and II, as the two conduction edges are nearly level"}, "standard_errors": {}, "definitions": {"valence_offset_eV": "The film's valence edge less the substrate's.", "conduction_offset_eV": "The film's conduction edge less the substrate's.", "work_of_separation_J_per_m2": "The energy to part the interface into two relaxed slabs, with the film still strained.", "shortest_distance_across_A": "The shortest distance between an atom of the substrate and one of the film.", "interface_dipole_eV": "How far joining raises the film's levels against the substrate's, from where a common vacuum level puts them."}, "search": ["the learned potential PET-MAD, with D3's dispersion, relaxed 32 placings, and has a work of separation of 0.45 J/m² for this one", "InGaP₂ ends, before relaxing and in one cell of its face, in InGaP₂, InGaP₂ at 2.1 Å", "RbLaSe₂ ends, before relaxing and in one cell of its face, in RbLaSe, Se at 0.4 Å", "InGaP₂'s indices are on its ordered cell's axes, and its (112) is the (110) face of its parent zincblende"], "other_endings": [], "bonding": "shortest distance across 2.56 Å (Se–Ga, the film's atom first); contacts within 1.17 times their covalent radii and 0.7 Å of both atoms' shortest: Se–Ga 0.7 per nm² at 2.56 Å, Se–In 1.5 per nm² at 2.72–2.85 Å, La–P 2.9 per nm² at 3.12–3.52 Å, Rb–P 2.9 per nm² at 3.25–3.78 Å, La–In 0.7 per nm² at 3.45 Å, Rb–Ga 0.7 per nm² at 3.62 Å, Rb–In 0.7 per nm² at 3.66 Å", "structure": {"cell_A": [[5.635, 8.022, 0.0], [-11.27, 8.022, 0.0], [0.0, 0.0, 53.76]], "symbols": "P In Ga P P In Ga P P In Ga P P In Ga P P In Ga P P In Ga P P In Ga P P In Ga P P In Ga P P In Ga P P In Ga P P In Ga P P In Ga P P In Ga P P In Ga P P In Ga P P In Ga P P In Ga P P In Ga P P In Ga P P In Ga P P In Ga P P In Ga P P In Ga P P In Ga P P In Ga P P In Ga P P In Ga P P In Ga P P In Ga P P In Ga P P In Ga P P In Ga P Se Rb La Se Se Rb La Se Se Rb La Se Se Rb La Se Se Rb La Se Se Rb La Se Se Rb La Se Se Rb La Se Se Rb La Se Se Rb La Se Se Rb La Se Se Rb La Se Se Rb La Se Se Rb La Se Se Rb La Se Se Rb La Se Se Rb La Se Se Rb La Se", "substrate_atoms": 132, "positions_from_the_learned_potential_A": [[-1.46, 9.68, 7.23], [-6.01, 11.84, 7.89], [5.23, 7.75, 7.96], [-7.32, 5.89, 7.39], [-9.87, 7.71, 9.45], [-2.82, 9.8, 9.41], [-2.83, 13.81, 9.48], [-4.22, 11.9, 9.63], [-7.05, 5.73, 11.43], [-5.65, 15.86, 11.55], [-5.65, 11.82, 11.55], [-1.45, 9.91, 11.58], [-4.23, 11.76, 13.45], [-2.82, 13.86, 13.53], [-2.82, 9.84, 13.53], [-9.86, 7.92, 13.61], [-1.41, 9.78, 15.45], [-5.64, 11.88, 15.54], [-5.64, 15.89, 15.54], [-7.04, 5.95, 15.62], [-9.86, 7.8, 17.46], [-2.82, 9.9, 17.54], [-2.82, 13.91, 17.54], [-4.23, 11.99, 17.63], [-7.04, 5.83, 19.46], [-5.64, 15.94, 19.55], [-5.64, 11.93, 19.55], [-1.41, 10.01, 19.63], [-4.23, 11.87, 21.47], [-2.82, 13.96, 21.55], [-2.82, 9.95, 21.55], [-4.23, 8.03, 21.64], [-1.4, 9.89, 23.45], [-5.65, 11.97, 23.52], [5.61, 8.02, 23.55], [-7.02, 6.02, 23.62], [-9.9, 7.91, 25.47], [-2.81, 9.99, 25.53], [-8.46, 6.07, 25.51], [-4.19, 12.11, 25.6], [-7.39, 6.07, 27.6], [-5.74, 7.9, 27.17], [-6.03, 12.02, 27.01], [-1.66, 10.02, 27.77], [-7.09, 9.68, 7.23], [-0.38, 3.82, 7.89], [-0.4, 7.75, 7.96], [3.95, 5.89, 7.39], [1.4, 7.71, 9.45], [-8.45, 9.8, 9.41], [2.81, 5.79, 9.48], [1.41, 3.87, 9.63], [-7.05, 13.75, 11.43], [-0.02, 7.84, 11.55], [-0.02, 3.8, 11.55], [-7.09, 9.91, 11.58], [1.41, 3.74, 13.45], [2.82, 5.83, 13.53], [-8.45, 9.84, 13.53], [1.41, 7.92, 13.61], [-7.04, 9.78, 15.45], [-0.0, 3.85, 15.54], [0.0, 7.86, 15.54], [-7.04, 13.97, 15.62], [1.41, 7.8, 17.46], [-8.45, 9.9, 17.54], [2.82, 5.89, 17.54], [1.41, 3.97, 17.63], [-7.04, 13.85, 19.46], [-0.0, 7.92, 19.55], [-0.0, 3.91, 19.55], [-7.04, 10.01, 19.63], [1.41, 3.85, 21.47], [2.82, 5.94, 21.55], [-8.45, 9.95, 21.55], [-9.86, 8.03, 21.64], [-7.07, 9.88, 23.49], [-0.01, 3.9, 23.52], [-0.01, 7.96, 23.53], [4.25, 6.07, 23.6], [1.43, 7.92, 25.47], [-8.43, 9.94, 25.65], [2.86, 6.02, 25.51], [1.51, 4.08, 25.55], [3.99, 5.84, 27.55], [-5.65, 15.81, 27.58], [-0.23, 4.06, 27.06], [-6.93, 10.02, 27.74], [-1.46, 1.66, 7.23], [-0.38, 11.84, 7.89], [-6.04, 7.75, 7.96], [-1.68, 5.89, 7.39], [-4.23, 7.71, 9.45], [2.82, 9.8, 9.41], [-2.83, 5.79, 9.48], [-4.22, 3.87, 9.63], [-1.42, 5.73, 11.43], [-5.65, 7.84, 11.55], [-0.02, 11.82, 11.55], [-1.45, 1.89, 11.58], [-4.23, 3.74, 13.45], [-2.82, 5.83, 13.53], [2.82, 9.84, 13.53], [-4.23, 7.92, 13.61], [-1.41, 1.76, 15.45], [0.0, 11.88, 15.54], [-5.64, 7.86, 15.54], [-1.41, 5.95, 15.62], [-4.23, 7.8, 17.46], [2.82, 9.9, 17.54], [-2.82, 5.89, 17.54], [-4.23, 3.97, 17.63], [-1.41, 5.83, 19.46], [-5.64, 7.92, 19.55], [-0.0, 11.93, 19.55], [-1.41, 1.99, 19.63], [-4.23, 3.85, 21.47], [-2.82, 5.94, 21.55], [2.82, 9.95, 21.55], [1.41, 8.03, 21.64], [-1.5, 1.87, 23.54], [0.07, 11.95, 23.64], [-5.67, 7.96, 23.5], [-1.4, 6.0, 23.65], [-4.14, 7.84, 25.32], [-2.81, 2.01, 25.78], [-2.85, 5.87, 25.57], [-4.34, 4.04, 25.9], [-1.65, 5.82, 27.63], [-0.45, 7.95, 27.1], [-0.52, 12.09, 27.72], [-1.16, 2.08, 27.74], [1.95, 4.64, 46.53], [1.74, 8.37, 46.48], [-1.02, 4.44, 46.18], [-0.35, 1.38, 46.21], [-1.15, 4.25, 43.31], [2.38, 5.27, 43.23], [-0.47, 1.21, 43.25], [2.1, 8.9, 43.07], [-0.51, 1.17, 40.22], [-0.76, 4.83, 40.05], [2.06, 8.84, 40.05], [2.74, 5.81, 39.88], [1.99, 8.74, 37.04], [-0.14, 1.7, 36.87], [2.68, 5.71, 36.87], [-0.39, 5.36, 36.7], [2.64, 5.64, 33.92], [2.4, 9.35, 33.86], [-0.42, 5.3, 33.74], [0.22, 2.26, 33.63], [-0.32, 5.17, 30.8], [-0.58, 8.81, 30.68], [-3.32, 4.82, 30.51], [2.69, 9.91, 30.73], [-5.56, 9.99, 46.53], [-5.78, 13.72, 46.48], [-8.53, 9.78, 46.18], [-7.86, 6.73, 46.21], [-8.66, 9.6, 43.31], [-5.14, 10.62, 43.23], [-7.99, 6.55, 43.25], [-5.41, 14.25, 43.07], [-8.02, 6.52, 40.22], [-8.27, 10.17, 40.05], [-5.46, 14.19, 40.05], [-4.77, 11.16, 39.88], [-5.52, 14.09, 37.04], [-7.65, 7.05, 36.87], [-4.83, 11.06, 36.87], [-7.9, 10.7, 36.7], [-4.86, 10.99, 33.81], [-5.14, 14.61, 33.6], [-7.97, 10.63, 33.71], [-7.27, 7.59, 33.37], [-8.21, 10.61, 30.85], [2.95, 6.19, 30.63], [0.01, 2.19, 30.67], [-4.73, 15.35, 30.07], [-1.81, 7.31, 46.53], [-2.02, 11.04, 46.48], [-4.77, 7.11, 46.18], [-4.11, 4.05, 46.21], [-4.9, 6.92, 43.31], [-1.38, 7.94, 43.23], [-4.23, 3.88, 43.25], [-1.65, 11.57, 43.07], [-4.26, 3.85, 40.22], [-4.51, 7.5, 40.05], [-1.7, 11.51, 40.05], [-1.01, 8.48, 39.88], [-1.76, 11.42, 37.04], [-3.89, 4.37, 36.87], [-1.08, 8.39, 36.87], [-4.15, 8.03, 36.7], [-1.15, 8.33, 33.9], [-1.3, 11.98, 33.6], [-4.21, 8.0, 33.6], [-3.47, 5.04, 33.49], [-4.3, 7.89, 30.5], [-4.21, 11.36, 30.13], [-7.33, 7.8, 30.35], [-0.56, 12.4, 30.25]], "relaxed_positions_A": [[-1.46, 9.68, 7.23], [-6.01, 11.84, 7.89], [5.23, 7.75, 7.96], [-7.32, 5.89, 7.39], [-9.87, 7.71, 9.45], [-2.82, 9.8, 9.41], [-2.83, 13.81, 9.48], [-4.22, 11.9, 9.63], [-7.05, 5.73, 11.43], [-5.65, 15.86, 11.55], [-5.65, 11.82, 11.55], [-1.45, 9.91, 11.58], [-4.23, 11.76, 13.45], [-2.82, 13.86, 13.53], [-2.82, 9.84, 13.53], [-9.86, 7.92, 13.61], [-1.41, 9.78, 15.45], [-5.64, 11.88, 15.54], [-5.64, 15.89, 15.54], [-7.04, 5.95, 15.62], [-9.86, 7.8, 17.46], [-2.82, 9.9, 17.54], [-2.82, 13.91, 17.54], [-4.23, 11.99, 17.63], [-7.04, 5.83, 19.46], [-5.64, 15.94, 19.55], [-5.64, 11.93, 19.55], [-1.41, 10.01, 19.63], [-4.23, 11.87, 21.47], [-2.82, 13.96, 21.55], [-2.82, 9.95, 21.55], [-4.23, 8.03, 21.64], [-1.41, 9.9, 23.46], [-5.64, 11.97, 23.54], [5.62, 8.03, 23.55], [-7.01, 6.03, 23.62], [-9.89, 7.93, 25.48], [-2.82, 9.98, 25.55], [-8.41, 6.11, 25.52], [-4.15, 12.14, 25.61], [-7.35, 6.12, 27.6], [-5.5, 7.91, 27.48], [-6.02, 12.03, 26.98], [-1.64, 10.04, 27.78], [-7.09, 9.68, 7.23], [-0.38, 3.82, 7.89], [-0.4, 7.75, 7.96], [3.95, 5.89, 7.39], [1.4, 7.71, 9.45], [-8.45, 9.8, 9.41], [2.81, 5.79, 9.48], [1.41, 3.87, 9.63], [-7.05, 13.75, 11.43], [-0.02, 7.84, 11.55], [-0.02, 3.8, 11.55], [-7.09, 9.91, 11.58], [1.41, 3.74, 13.45], [2.82, 5.83, 13.53], [-8.45, 9.84, 13.53], [1.41, 7.92, 13.61], [-7.04, 9.78, 15.45], [0.0, 3.85, 15.54], [0.0, 7.86, 15.54], [-7.04, 13.97, 15.62], [1.41, 7.8, 17.46], [-8.45, 9.9, 17.54], [2.82, 5.89, 17.54], [1.41, 3.97, 17.63], [-7.04, 13.85, 19.46], [0.0, 7.92, 19.55], [0.0, 3.91, 19.55], [-7.04, 10.01, 19.63], [1.41, 3.85, 21.47], [2.82, 5.94, 21.55], [-8.45, 9.95, 21.55], [-9.86, 8.03, 21.64], [-7.07, 9.88, 23.49], [-0.01, 3.9, 23.53], [-0.02, 7.97, 23.53], [4.26, 6.08, 23.6], [1.42, 7.93, 25.46], [-8.38, 9.93, 25.68], [2.84, 6.03, 25.49], [1.52, 4.08, 25.55], [3.97, 5.84, 27.52], [-5.69, 15.82, 27.56], [-0.23, 4.07, 27.03], [-6.88, 10.03, 27.74], [-1.46, 1.66, 7.23], [-0.38, 11.84, 7.89], [-6.04, 7.75, 7.96], [-1.68, 5.89, 7.39], [-4.23, 7.71, 9.45], [2.82, 9.8, 9.41], [-2.83, 5.79, 9.48], [-4.22, 3.87, 9.63], [-1.42, 5.73, 11.43], [-5.65, 7.84, 11.55], [-0.02, 11.82, 11.55], [-1.45, 1.89, 11.58], [-4.23, 3.74, 13.45], [-2.82, 5.83, 13.53], [2.82, 9.84, 13.53], [-4.23, 7.92, 13.61], [-1.41, 1.76, 15.45], [0.0, 11.88, 15.54], [-5.64, 7.86, 15.54], [-1.41, 5.95, 15.62], [-4.23, 7.8, 17.46], [2.82, 9.9, 17.54], [-2.82, 5.89, 17.54], [-4.23, 3.97, 17.63], [-1.41, 5.83, 19.46], [-5.64, 7.92, 19.55], [0.0, 11.93, 19.55], [-1.41, 1.99, 19.63], [-4.23, 3.85, 21.47], [-2.82, 5.94, 21.55], [2.82, 9.95, 21.55], [1.41, 8.03, 21.64], [-1.5, 1.87, 23.55], [0.06, 11.95, 23.65], [-5.66, 7.97, 23.53], [-1.4, 6.01, 23.65], [-4.17, 7.85, 25.39], [-2.82, 2.03, 25.78], [-2.86, 5.9, 25.56], [-4.35, 4.06, 25.9], [-1.67, 5.82, 27.62], [-0.45, 7.95, 27.1], [-0.54, 12.13, 27.73], [-1.17, 2.11, 27.76], [1.92, 4.63, 46.51], [1.71, 8.36, 46.47], [-1.04, 4.43, 46.16], [-0.38, 1.37, 46.19], [-1.17, 4.24, 43.29], [2.35, 5.26, 43.21], [-0.5, 1.2, 43.23], [2.08, 8.89, 43.06], [-0.53, 1.16, 40.2], [-0.78, 4.82, 40.03], [2.03, 8.83, 40.03], [2.72, 5.8, 39.86], [1.97, 8.73, 37.02], [-0.16, 1.69, 36.85], [2.65, 5.7, 36.85], [-0.42, 5.35, 36.68], [2.61, 5.61, 33.88], [2.35, 9.32, 33.84], [-0.46, 5.27, 33.71], [0.18, 2.23, 33.62], [-0.34, 5.13, 30.77], [-0.6, 8.8, 30.66], [-3.32, 4.77, 30.39], [2.64, 9.88, 30.72], [-5.59, 9.98, 46.51], [-5.8, 13.71, 46.47], [-8.56, 9.77, 46.16], [-7.89, 6.72, 46.19], [-8.69, 9.59, 43.29], [-5.16, 10.61, 43.21], [-8.02, 6.54, 43.23], [-5.44, 14.24, 43.06], [-8.05, 6.51, 40.2], [-8.3, 10.16, 40.03], [-5.48, 14.18, 40.03], [-4.8, 11.15, 39.86], [-5.55, 14.08, 37.02], [-7.68, 7.04, 36.85], [-4.86, 11.05, 36.85], [-7.93, 10.69, 36.68], [-4.88, 10.95, 33.77], [-5.19, 14.59, 33.58], [-8.0, 10.61, 33.68], [-7.26, 7.56, 33.33], [-8.29, 10.54, 30.82], [2.91, 6.16, 30.58], [-0.02, 2.15, 30.66], [-4.81, 15.28, 30.08], [-1.83, 7.3, 46.51], [-2.05, 11.03, 46.47], [-4.8, 7.1, 46.16], [-4.14, 4.04, 46.19], [-4.93, 6.91, 43.29], [-1.41, 7.93, 43.21], [-4.26, 3.87, 43.23], [-1.68, 11.56, 43.06], [-4.29, 3.84, 40.2], [-4.54, 7.49, 40.03], [-1.73, 11.5, 40.03], [-1.04, 8.47, 39.86], [-1.79, 11.41, 37.02], [-3.92, 4.36, 36.85], [-1.1, 8.38, 36.85], [-4.17, 8.02, 36.68], [-1.21, 8.31, 33.86], [-1.33, 11.97, 33.59], [-4.24, 7.98, 33.65], [-3.51, 5.06, 33.4], [-4.38, 7.84, 30.1], [-4.23, 11.38, 30.07], [-7.45, 7.71, 30.32], [-0.61, 12.41, 30.28]], "largest_force_eV_per_A": 0.051}, "run_times": ["structure search with the learned potential PET-MAD and D3 (204 atoms): 353 s on 16 vCPUs (Intel Xeon).", "r²SCAN+rVV10 potentials and edges of a bulk crystal in our DFT code, 2 runs (4 atoms): 5 s each on 16 vCPUs (AMD EPYC).", "HSE06 band edges of a bulk crystal in our DFT code, 2 runs (4 atoms): 8 to 10 s each on 16 vCPUs (AMD EPYC).", "r²SCAN+rVV10 relaxation of a slab in our DFT code, 3 runs (72 to 204 atoms): 76 to 949 s each on 16 vCPUs (AMD EPYC).", "r²SCAN+rVV10 single point of a slab in our DFT code, 3 runs (72 to 204 atoms): 37 to 176 s each on 16 vCPUs (AMD EPYC)."]}